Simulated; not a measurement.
{"material": "P2₁/m HfSe₃(001) on R-3m La₂GeI₂(0001)", "family": "junctions of semiconductors and insulators", "design": {"substrate": "La2GeI2", "film": "HfSe3", "fit": 1}, "method": "One abrupt interface between two stoichiometric slabs in vacuum, at 0 K, with the film strained to the substrate. Indices are on the axes of each space group's standard setting. Each crystal was relaxed beforehand in r²SCAN+rVV10 in VASP. The learned potential PET-MAD ranked its faces and endings, and with D3 chose the arrangement, and but for magnetic metals and some other magnets set the film's thinning and inner displacements and each slab's far face, which DFT holds as they are. r²SCAN+rVV10 in our DFT code (PAW, 480 eV, dipole correction) relaxed up to 6 Å on each side of the interface, and the same atoms of each slab alone, for up to three pairs of endings. The values are those of the pair with the highest work of separation less the cost of its two cuts, which is the potential's less what the bare slabs gain in DFT. Band edges are those of the unstrained bulk crystals in HSE06, plus any spin–orbit shift from r²SCAN in VASP, lined up by the atoms' potentials in each slab's middle, and followed to the interface along any field there.", "check_against_measurements": {"summary": "The valence offsets were compared with published measurements on 103 pairs, whatever face was measured, and the conduction offsets on 40, many of them derived from measured gaps. They were 0.91 and 0.93 eV off (root mean square). Half of the valence offsets were within 0.38 eV, but 19 missed by over 1 eV, and the worst by 3.9 eV. Sorted afterwards, those with a face that is said to be made neutral by a partly filled plane, or with a warning of a field, did no better than predicting no change, and those with a gap of over 6 eV were about 1.2 eV off. The work and the dipole are unchecked. About a fifth of the library was added after this comparison: most of its magnets, ordered alloys and semimetals, every crystal of over 24 atoms, and those with Pr, Nd or a noble gas.", "properties": {"valence offset": {"bar": "missed, with a mean error in a change of 0.92 eV, against a bar of 0.35 and 1.76 for predicting no change", "least_change_taken_as_resolved": "0.95 eV"}, "conduction offset": {"bar": "missed, with a mean error in a change of 0.70 eV, against a bar of 0.35 and 1.42 for predicting no change", "least_change_taken_as_resolved": "0.95 eV"}}}, "known_limit": "Our DFT code often warns that a k-mesh, which is shifted off Γ, lacks the crystal's symmetry. For 107 bulk crystals with that warning, the HSE06 gaps were within 0.1 eV of VASP's. Its effect on the slabs is untested.", "warnings": ["Nothing tests how far the two crystals would react in time, or whether this interface could be grown. Other faces, endings or oxygen contents can give very different values."], "caution": "Some of these results are doubtful; see the notes after them.", "substrate": {"formula": "La2GeI2", "space_group": "R-3m", "lattice_lengths_A": [4.477, 4.477, 32.445], "face": "(0001)", "cells_in_the_ending": 1, "outer_planes_before_relaxing": "I, La at 2.1 Å", "on_the_relaxed_bare_face": "each element's outermost atom lies at a depth of 0.0 Å for I, 2.1 Å for La and 3.8 Å for Ge", "hse06_gap_eV": 0.64, "r2scan_rvv10_gap_without_spin_orbit_coupling_eV": 0.61, "spin_orbit_coupling_included": true, "bare_ionisation_energy_eV": 5.1, "bare_electron_affinity_eV": 4.47}, "film": {"formula": "HfSe3", "space_group": "P2_1/m", "lattice_lengths_A": [5.377, 3.723, 9.495], "face": "(001)", "cells_in_the_ending": 1, "outer_planes_before_relaxing": "Se₂, Hf at 1.6 Å, Se at 2.6 Å", "on_the_relaxed_bare_face": "each element's outermost atom lies at a depth of 0.0 Å for Se and 1.6 Å for Hf", "note": "The lattice lengths are the unstrained crystal's, and the bare levels the strained film's.", "hse06_gap_eV": 0.83, "r2scan_rvv10_gap_without_spin_orbit_coupling_eV": 0.45, "spin_orbit_coupling_included": true, "bare_ionisation_energy_eV": 5.74, "bare_electron_affinity_eV": 4.92}, "fit": "4 cells of HfSe₃(001) on 5 of La₂GeI₂(0001), with [010] along [10-10], in 86.8 Å² and 171 atoms; the film is strained by +4.1% and +4.1% in the plane and −1.7% along its normal", "values": {"valence_offset_eV": -0.62, "conduction_offset_eV": -0.43, "work_of_separation_J_per_m2": 0.24, "shortest_distance_across_A": 3.91, "interface_dipole_eV": 0.02, "alignment": "staggered (type II), with the lower conduction edge in HfSe₃ and the higher valence edge in La₂GeI₂"}, "standard_errors": {"valence_offset_eV": 0.2, "conduction_offset_eV": 0.2, "interface_dipole_eV": 0.2}, "definitions": {"valence_offset_eV": "The film's valence edge less the substrate's.", "conduction_offset_eV": "The film's conduction edge less the substrate's.", "work_of_separation_J_per_m2": "The energy to part the interface into two relaxed slabs, with the film still strained.", "shortest_distance_across_A": "The shortest distance between an atom of the substrate and one of the film.", "interface_dipole_eV": "How far joining raises the film's levels against the substrate's, from where a common vacuum level puts them.", "standard_errors": "Rough allowances for tied endings, a field in a slab, charge in r²SCAN's bands or a semimetal's gap on the k-mesh. They aren't statistical, and leave out the method's own error."}, "search": ["the learned potential PET-MAD, with D3's dispersion, relaxed 32 placings, and has a work of separation of 0.22 J/m² for this one", "La₂GeI₂ ends, before relaxing and in one cell of its face, in I, La at 2.1 Å", "HfSe₃ ends, before relaxing and in one cell of its face, in Se₂, Hf at 1.6 Å, Se at 2.6 Å"], "other_endings": [], "bonding": "shortest distance across 3.91 Å (Se–I, the film's atom first); contacts within 1.17 times their covalent radii and 0.7 Å of both atoms' shortest: none", "structure": {"cell_A": [[0.0, 7.755, 0.0], [-11.193, -3.877, 0.0], [0.0, 0.0, 71.68]], "symbols": "I La Ge La I I La Ge La I I La Ge La I I La Ge La I I La Ge La I I La Ge La I I La Ge La I I La Ge La I I La Ge La I I La Ge La I I La Ge La I I La Ge La I I La Ge La I I La Ge La I I La Ge La I Se Se Hf Se Se Hf Se Se Se Se Hf Se Se Hf Se Se Se Se Hf Se Se Hf Se Se Se Se Hf Se Se Hf Se Se Se Se Hf Se Se Hf Se Se Se Se Hf Se Se Hf Se Se Se Se Hf Se Se Hf Se Se Se Se Hf Se Se Hf Se Se Se Se Hf Se Se Hf Se Se Se Se Hf Se Se Hf Se Se Se Se Hf Se Se Hf Se Se Se Se Hf Se Se Hf Se Se", "substrate_atoms": 75, "positions_from_the_learned_potential_A": [[-6.72, 3.88, 7.31], [-6.72, 1.29, 9.38], [-8.96, 2.59, 11.05], [-6.72, 3.88, 12.74], [-6.72, 1.29, 14.8], [-8.95, 2.58, 18.14], [-8.95, 0.0, 20.21], [-6.72, 1.29, 21.88], [-8.95, 2.58, 23.56], [-8.95, 0.0, 25.62], [-6.72, 1.29, 28.96], [-8.95, 2.58, 31.02], [-8.96, -0.0, 32.69], [-6.71, 1.29, 34.39], [-8.95, 2.57, 36.44], [-2.24, 3.88, 7.31], [-2.24, 1.29, 9.38], [-4.48, 2.59, 11.05], [-2.24, 3.88, 12.74], [-2.24, 1.29, 14.8], [-4.48, 2.58, 18.14], [-4.48, 0.0, 20.21], [-2.24, 1.29, 21.88], [-4.48, 2.58, 23.56], [-4.48, 0.0, 25.62], [-2.24, 1.29, 28.96], [-4.48, 2.58, 31.02], [-4.48, -0.0, 32.69], [-2.24, 1.29, 34.39], [-4.48, 2.57, 36.43], [-4.48, 0.01, 7.31], [-4.48, 5.17, 9.38], [-6.72, -1.29, 11.05], [-4.48, -0.0, 12.74], [-4.48, 5.17, 14.8], [-6.72, -1.29, 18.14], [-6.72, 3.88, 20.21], [-4.48, 5.17, 21.88], [-6.72, -1.29, 23.56], [-6.72, 3.88, 25.62], [-4.48, 5.17, 28.96], [-6.72, -1.29, 31.02], [-6.72, 3.88, 32.69], [-4.47, 5.17, 34.39], [-6.73, -1.3, 36.46], [-8.96, 0.01, 7.31], [-8.96, -2.58, 9.38], [-0.0, 2.59, 11.05], [-8.95, -0.0, 12.74], [-8.95, -2.58, 14.8], [-0.0, 2.58, 18.14], [-11.19, -3.88, 20.21], [-8.95, -2.58, 21.88], [-0.0, 2.58, 23.56], [-11.19, -3.88, 25.62], [-8.95, -2.58, 28.96], [-11.19, -1.29, 31.02], [-0.0, 7.75, 32.69], [-8.95, -2.59, 34.39], [-0.01, 2.58, 36.44], [-0.0, 0.01, 7.31], [-0.0, 5.17, 9.38], [-2.24, 6.47, 11.05], [-0.0, 7.75, 12.74], [-11.19, 1.29, 14.8], [-2.24, 6.46, 18.14], [-2.24, 3.88, 20.21], [-11.19, 1.29, 21.88], [-2.24, 6.46, 23.56], [-2.24, 3.88, 25.62], [-0.0, 5.17, 28.96], [-2.24, 6.46, 31.02], [-2.24, 3.88, 32.69], [-11.19, 1.29, 34.39], [-2.23, 6.45, 36.46], [-5.42, -1.37, 64.37], [-8.66, -1.34, 64.37], [-9.84, 0.59, 62.8], [-7.03, 0.59, 61.85], [-9.83, -1.35, 60.87], [-7.03, -1.35, 59.94], [-8.21, 0.67, 58.36], [-5.87, 0.51, 58.33], [-9.72, -1.28, 55.12], [-7.38, -1.42, 55.11], [-8.55, 0.59, 53.53], [-5.75, 0.59, 52.59], [-8.55, -1.35, 51.61], [-5.75, -1.35, 50.68], [-6.93, 0.67, 49.1], [-10.19, 0.51, 49.07], [-8.44, -1.28, 45.87], [-6.1, -1.42, 45.85], [-7.27, 0.59, 44.27], [-10.06, 0.59, 43.33], [-7.27, -1.35, 42.35], [-10.08, -1.35, 41.41], [-5.65, 0.61, 39.84], [-8.9, 0.56, 39.83], [-11.01, 2.51, 64.37], [-3.07, 6.42, 64.37], [-4.24, 0.59, 62.8], [-1.43, 0.59, 61.85], [-4.24, -1.35, 60.87], [-1.44, 6.4, 59.94], [-2.62, 0.67, 58.36], [-0.28, 0.51, 58.33], [-4.12, -1.28, 55.12], [-1.78, 6.33, 55.11], [-2.95, 0.59, 53.53], [-0.15, 0.59, 52.59], [-2.96, 6.4, 51.61], [-0.16, 6.4, 50.68], [-1.34, 0.67, 49.1], [-4.59, 0.51, 49.07], [-2.84, 6.47, 45.87], [-0.5, 6.33, 45.85], [-1.67, 0.59, 44.27], [-4.47, 0.59, 43.33], [-1.67, 6.41, 42.36], [-4.47, -1.35, 41.41], [-0.05, 0.59, 39.84], [-3.3, 0.58, 39.83], [-5.42, 2.51, 64.37], [-8.66, 2.54, 64.37], [-9.84, -3.29, 62.8], [-7.03, 4.47, 61.85], [-9.83, 2.53, 60.87], [-7.03, 2.53, 59.94], [-8.21, 4.55, 58.36], [-5.87, 4.38, 58.33], [-9.72, 2.6, 55.12], [-7.38, 2.46, 55.11], [-8.55, 4.47, 53.53], [-5.75, 4.47, 52.59], [-8.55, 2.53, 51.61], [-5.75, 2.53, 50.68], [-6.93, 4.55, 49.1], [-10.19, -3.37, 49.07], [-8.44, 2.6, 45.87], [-6.1, 2.46, 45.85], [-7.27, 4.47, 44.27], [-10.07, -3.28, 43.33], [-7.27, 2.53, 42.35], [-10.06, 2.53, 41.42], [-5.65, 4.48, 39.83], [-8.9, 4.48, 39.84], [-11.01, -1.37, 64.37], [-3.07, 2.54, 64.37], [-4.24, 4.46, 62.8], [-1.43, 4.47, 61.85], [-4.24, 2.53, 60.87], [-1.44, 2.53, 59.94], [-2.62, 4.55, 58.36], [-0.28, 4.38, 58.33], [-4.12, 2.6, 55.12], [-1.78, 2.46, 55.11], [-2.95, 4.47, 53.53], [-0.15, 4.47, 52.59], [-2.96, 2.53, 51.61], [-0.16, 2.53, 50.68], [-1.34, 4.55, 49.1], [-4.59, 4.38, 49.07], [-2.84, 2.6, 45.87], [-0.5, 2.46, 45.85], [-1.67, 4.47, 44.27], [-4.47, 4.47, 43.33], [-1.67, 2.53, 42.35], [-4.47, 2.53, 41.41], [-0.05, 4.5, 39.84], [-3.3, 4.45, 39.83]], "relaxed_positions_A": [[-6.72, 3.88, 7.31], [-6.72, 1.29, 9.38], [-8.96, 2.59, 11.05], [-6.72, 3.88, 12.74], [-6.72, 1.29, 14.8], [-8.95, 2.58, 18.14], [-8.95, 0.0, 20.21], [-6.72, 1.29, 21.88], [-8.95, 2.58, 23.56], [-8.95, 0.0, 25.62], [-6.72, 1.29, 28.96], [-8.95, 2.58, 31.02], [-8.95, -0.0, 32.7], [-6.72, 1.28, 34.38], [-8.96, 2.58, 36.43], [-2.24, 3.88, 7.31], [-2.24, 1.29, 9.38], [-4.48, 2.59, 11.05], [-2.24, 3.88, 12.74], [-2.24, 1.29, 14.8], [-4.48, 2.58, 18.14], [-4.48, 0.0, 20.21], [-2.24, 1.29, 21.88], [-4.48, 2.58, 23.56], [-4.48, 0.0, 25.62], [-2.24, 1.29, 28.96], [-4.48, 2.58, 31.02], [-4.48, -0.0, 32.7], [-2.24, 1.28, 34.38], [-4.48, 2.58, 36.43], [-4.48, 0.01, 7.31], [-4.48, 5.17, 9.38], [-6.72, -1.29, 11.05], [-4.48, 0.0, 12.74], [-4.48, 5.17, 14.8], [-6.72, -1.29, 18.14], [-6.72, 3.88, 20.21], [-4.48, 5.17, 21.88], [-6.72, -1.29, 23.56], [-6.72, 3.88, 25.62], [-4.48, 5.17, 28.96], [-6.72, -1.29, 31.02], [-6.71, 3.87, 32.7], [-4.48, 5.17, 34.38], [-6.73, -1.3, 36.45], [-8.96, 0.01, 7.31], [-8.96, -2.58, 9.38], [-0.0, 2.59, 11.05], [-8.95, 0.0, 12.74], [-8.95, -2.58, 14.8], [0.0, 2.58, 18.14], [-11.19, -3.88, 20.21], [-8.95, -2.58, 21.88], [0.0, 2.58, 23.56], [-11.19, -3.88, 25.62], [-8.95, -2.58, 28.96], [-11.19, -1.29, 31.02], [-0.0, 7.75, 32.7], [-8.95, -2.59, 34.38], [0.0, 2.58, 36.43], [-0.0, 0.01, 7.31], [-0.0, 5.17, 9.38], [-2.24, 6.47, 11.05], [0.0, 7.75, 12.74], [-11.19, 1.29, 14.8], [-2.24, 6.46, 18.14], [-2.24, 3.88, 20.21], [-11.19, 1.29, 21.88], [-2.24, 6.46, 23.56], [-2.24, 3.88, 25.62], [0.0, 5.17, 28.96], [-2.24, 6.46, 31.02], [-2.24, 3.87, 32.7], [-11.19, 1.29, 34.38], [-2.23, 6.46, 36.44], [-5.42, -1.36, 64.36], [-8.66, -1.33, 64.36], [-9.84, 0.59, 62.78], [-7.03, 0.6, 61.84], [-9.83, -1.34, 60.86], [-7.03, -1.34, 59.92], [-8.21, 0.68, 58.35], [-5.87, 0.51, 58.32], [-9.72, -1.27, 55.11], [-7.38, -1.41, 55.1], [-8.55, 0.6, 53.52], [-5.75, 0.6, 52.58], [-8.55, -1.34, 51.6], [-5.75, -1.34, 50.67], [-6.93, 0.68, 49.09], [-10.19, 0.51, 49.06], [-8.44, -1.27, 45.86], [-6.1, -1.41, 45.84], [-7.27, 0.6, 44.26], [-10.07, 0.6, 43.33], [-7.27, -1.34, 42.34], [-10.08, -1.34, 41.41], [-5.65, 0.61, 39.83], [-8.89, 0.58, 39.83], [-11.01, 2.52, 64.36], [-3.07, 6.42, 64.36], [-4.24, 0.59, 62.78], [-1.43, 0.6, 61.84], [-4.24, -1.34, 60.86], [-1.44, 6.41, 59.92], [-2.62, 0.68, 58.35], [-0.28, 0.51, 58.32], [-4.12, -1.27, 55.11], [-1.78, 6.34, 55.1], [-2.95, 0.6, 53.52], [-0.15, 0.6, 52.58], [-2.96, 6.41, 51.6], [-0.16, 6.41, 50.67], [-1.34, 0.68, 49.09], [-4.59, 0.51, 49.06], [-2.84, 6.48, 45.86], [-0.5, 6.34, 45.84], [-1.67, 0.6, 44.26], [-4.47, 0.59, 43.33], [-1.67, 6.41, 42.34], [-4.47, -1.34, 41.4], [-0.05, 0.58, 39.83], [-3.29, 0.6, 39.83], [-5.42, 2.52, 64.36], [-8.66, 2.55, 64.36], [-9.84, -3.28, 62.78], [-7.03, 4.48, 61.84], [-9.83, 2.53, 60.86], [-7.03, 2.53, 59.92], [-8.21, 4.55, 58.35], [-5.87, 4.39, 58.32], [-9.72, 2.6, 55.11], [-7.38, 2.46, 55.1], [-8.55, 4.47, 53.52], [-5.75, 4.48, 52.58], [-8.55, 2.53, 51.6], [-5.75, 2.53, 50.67], [-6.93, 4.55, 49.09], [-10.19, -3.36, 49.06], [-8.44, 2.6, 45.86], [-6.1, 2.46, 45.84], [-7.27, 4.47, 44.26], [-10.07, -3.28, 43.33], [-7.27, 2.54, 42.34], [-10.06, 2.54, 41.41], [-5.65, 4.47, 39.83], [-8.89, 4.49, 39.84], [-11.01, -1.36, 64.36], [-3.07, 2.55, 64.36], [-4.24, 4.47, 62.78], [-1.43, 4.48, 61.84], [-4.24, 2.53, 60.86], [-1.44, 2.53, 59.92], [-2.62, 4.55, 58.35], [-0.28, 4.39, 58.32], [-4.12, 2.6, 55.11], [-1.78, 2.46, 55.1], [-2.95, 4.47, 53.52], [-0.15, 4.48, 52.58], [-2.96, 2.53, 51.6], [-0.16, 2.53, 50.67], [-1.34, 4.55, 49.09], [-4.59, 4.39, 49.06], [-2.84, 2.6, 45.86], [-0.5, 2.46, 45.84], [-1.67, 4.47, 44.26], [-4.47, 4.48, 43.33], [-1.67, 2.54, 42.34], [-4.47, 2.54, 41.41], [-0.05, 4.5, 39.84], [-3.29, 4.47, 39.83]], "largest_force_eV_per_A": 0.018}, "notes_on_the_results": {"warnings": ["In the slab of HfSe₃, the elements' potentials have shifted from the bulk's by amounts that differ by 0.35 eV, and their mean places its edges.", "In r²SCAN's narrower gaps the two crystals' bands overlap, so charge that passes between them may make the offsets too small."]}, "run_times": ["structure search with the learned potential PET-MAD and D3 (171 atoms): 130 s on 16 vCPUs (Intel Xeon).", "r²SCAN+rVV10 potentials and edges of a bulk crystal in our DFT code, 2 runs (5 to 8 atoms): 5 to 6 s each on 16 vCPUs (AMD EPYC).", "HSE06 band edges of a bulk crystal in our DFT code, 2 runs (5 to 8 atoms): 9 to 15 s each on 16 vCPUs (AMD EPYC).", "r²SCAN+rVV10 relaxation of a slab in our DFT code, 3 runs (75 to 171 atoms): 72 to 591 s each on 16 vCPUs (Intel Xeon).", "r²SCAN+rVV10 single point of a slab in our DFT code, 3 runs (75 to 171 atoms): 103 to 912 s each on 16 vCPUs (Intel Xeon)."]}